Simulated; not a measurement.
{"material": "P6₃mc CdSe(10-10) on P-3m1 Ge₂Sb₂Te₅(0001)", "family": "junctions of semiconductors and insulators", "design": {"substrate": "Ge2Sb2Te5", "film": "CdSe", "fit": 1}, "method": "One abrupt interface between two stoichiometric slabs in vacuum, at 0 K, with the film strained to the substrate. Indices are on the axes of each space group's standard setting. Each crystal was relaxed beforehand in r²SCAN+rVV10 in VASP. The learned potential PET-MAD ranked its faces and endings, and with D3 chose the arrangement, and but for magnetic metals and some other magnets set the film's thinning and inner displacements and each slab's far face, which DFT holds as they are. r²SCAN+rVV10 in our DFT code (PAW, 480 eV, dipole correction) relaxed up to 6 Å on each side of the interface, and the same atoms of each slab alone, for up to three pairs of endings. The values are those of the pair with the highest work of separation less the cost of its two cuts, which is the potential's less what the bare slabs gain in DFT. Band edges are those of the unstrained bulk crystals in HSE06, plus any spin–orbit shift from r²SCAN in VASP, lined up by the atoms' potentials in each slab's middle, and followed to the interface along any field there.", "check_against_measurements": {"summary": "The valence offsets were compared with published measurements on 103 pairs, whatever face was measured, and the conduction offsets on 40, many of them derived from measured gaps. They were 0.91 and 0.93 eV off (root mean square). Half of the valence offsets were within 0.38 eV, but 19 missed by over 1 eV, and the worst by 3.9 eV. Sorted afterwards, those with a face that is said to be made neutral by a partly filled plane, or with a warning of a field, did no better than predicting no change, and those with a gap of over 6 eV were about 1.2 eV off. The work and the dipole are unchecked. About a fifth of the library was added after this comparison: most of its magnets, ordered alloys and semimetals, every crystal of over 24 atoms, and those with Pr, Nd or a noble gas.", "properties": {"valence offset": {"bar": "missed, with a mean error in a change of 0.92 eV, against a bar of 0.35 and 1.76 for predicting no change", "least_change_taken_as_resolved": "0.95 eV"}, "conduction offset": {"bar": "missed, with a mean error in a change of 0.70 eV, against a bar of 0.35 and 1.42 for predicting no change", "least_change_taken_as_resolved": "0.95 eV"}}}, "warnings": ["Spin–orbit coupling may close or invert Ge₂Sb₂Te₅'s gap, which these edges don't allow for, so they may be out by a few tenths of an eV.", "Ge₂Sb₂Te₅ is a small ordered cell, which stands for a crystal whose mixed atoms are usually disordered. Its gap and band edges may differ from a random one's by a few tenths of an eV.", "Nothing tests how far the two crystals would react in time, or whether this interface could be grown. Other faces, endings or oxygen contents can give very different values."], "substrate": {"formula": "Ge2Sb2Te5", "space_group": "P-3m1", "lattice_lengths_A": [4.243, 4.243, 17.33], "face": "(0001)", "cells_in_the_ending": 1, "outer_planes_before_relaxing": "Te, Sb at 1.7 Å", "on_the_relaxed_bare_face": "each element's outermost atom lies at a depth of 0.0 Å for Te, 1.7 Å for Sb and 5.4 Å for Ge", "hse06_gap_eV": 0.33, "r2scan_rvv10_gap_without_spin_orbit_coupling_eV": 0.37, "spin_orbit_coupling_included": true, "bare_ionisation_energy_eV": 4.69, "bare_electron_affinity_eV": 4.36}, "film": {"formula": "CdSe", "space_group": "P6_3mc", "lattice_lengths_A": [4.328, 4.328, 7.049], "face": "(10-10)", "cells_in_the_ending": 1, "outer_planes_before_relaxing": "CdSe, CdSe at 1.2 Å", "on_the_relaxed_bare_face": "each element's outermost atom lies at a depth of 0.0 Å for Se and 0.8 Å for Cd", "note": "The lattice lengths are the unstrained crystal's, and the bare levels the strained film's.", "hse06_gap_eV": 1.46, "r2scan_rvv10_gap_without_spin_orbit_coupling_eV": 1.08, "spin_orbit_coupling_included": true, "bare_ionisation_energy_eV": 6.21, "bare_electron_affinity_eV": 4.76}, "fit": "1 cell of CdSe(10-10) on 2 of Ge₂Sb₂Te₅(0001), with [1-210] along [11-20], in 31.2 Å² and 60 atoms; the film is strained by +4.3% and −2.0% in the plane and −0.8% along its normal", "values": {"valence_offset_eV": -0.9, "conduction_offset_eV": 0.23, "work_of_separation_J_per_m2": 0.32, "shortest_distance_across_A": 3.2, "interface_dipole_eV": 0.63, "alignment": "straddling (type I), with the lower conduction edge in Ge₂Sb₂Te₅ and the higher valence edge in Ge₂Sb₂Te₅"}, "standard_errors": {}, "definitions": {"valence_offset_eV": "The film's valence edge less the substrate's.", "conduction_offset_eV": "The film's conduction edge less the substrate's.", "work_of_separation_J_per_m2": "The energy to part the interface into two relaxed slabs, with the film still strained.", "shortest_distance_across_A": "The shortest distance between an atom of the substrate and one of the film.", "interface_dipole_eV": "How far joining raises the film's levels against the substrate's, from where a common vacuum level puts them."}, "search": ["the learned potential PET-MAD, with D3's dispersion, relaxed 32 placings, and has a work of separation of 0.34 J/m² for this one", "Ge₂Sb₂Te₅ ends, before relaxing and in one cell of its face, in Te, Sb at 1.7 Å", "CdSe ends, before relaxing and in one cell of its face, in CdSe, CdSe at 1.2 Å"], "other_endings": [], "bonding": "shortest distance across 3.20 Å (Cd–Te, the film's atom first); contacts within 1.17 times their covalent radii and 0.7 Å of both atoms' shortest: Cd–Te 3.2 per nm² at 3.20 Å", "structure": {"cell_A": [[4.243, 0.0, 0.0], [0.0, 7.35, 0.0], [0.0, 0.0, 69.12]], "symbols": "Te Sb Te Ge Te Ge Te Sb Te Te Sb Te Ge Te Ge Te Sb Te Te Sb Te Ge Te Ge Te Sb Te Te Sb Te Ge Te Ge Te Sb Te Cd Se Cd Se Cd Se Cd Se Cd Se Cd Se Cd Se Cd Se Cd Se Cd Se Cd Se Cd Se", "substrate_atoms": 36, "positions_from_the_learned_potential_A": [[2.12, 1.23, 7.43], [0.01, 0.0, 9.13], [0.0, 2.45, 11.15], [2.12, 1.22, 12.81], [0.0, 0.0, 14.53], [4.24, 2.45, 16.25], [2.12, 1.22, 17.91], [0.0, 0.0, 19.94], [4.24, 2.45, 21.64], [2.12, 1.22, 24.75], [0.0, 0.0, 26.45], [4.24, 2.45, 28.48], [2.12, 1.22, 30.14], [0.0, 0.0, 31.86], [4.24, 2.45, 33.58], [2.12, 1.26, 35.2], [4.24, 7.33, 37.24], [4.24, 2.42, 39.01], [0.0, 4.9, 7.43], [2.13, 3.68, 9.13], [2.12, 6.13, 11.15], [0.0, 4.9, 12.81], [2.12, 3.67, 14.53], [2.12, 6.12, 16.25], [0.0, 4.9, 17.91], [2.12, 3.67, 19.94], [2.12, 6.12, 21.64], [0.0, 4.9, 24.75], [2.12, 3.67, 26.45], [2.12, 6.12, 28.48], [0.0, 4.9, 30.14], [2.12, 3.67, 31.86], [2.12, 6.12, 33.58], [4.24, 4.88, 35.27], [2.12, 3.68, 37.26], [2.12, 6.17, 38.91], [0.0, 4.69, 60.86], [0.01, 2.3, 61.69], [2.13, 1.54, 60.35], [2.13, 6.12, 60.27], [2.13, 5.19, 57.76], [2.13, 2.51, 57.83], [0.0, 1.55, 56.57], [0.01, 6.21, 56.56], [0.01, 5.23, 54.09], [0.0, 2.54, 54.1], [2.13, 1.55, 52.85], [2.13, 6.21, 52.84], [2.13, 5.23, 50.38], [2.13, 2.54, 50.38], [0.0, 1.55, 49.13], [0.01, 6.21, 49.13], [0.01, 5.23, 46.66], [0.0, 2.54, 46.67], [2.13, 1.55, 45.42], [2.13, 6.22, 45.44], [2.12, 5.26, 42.98], [2.12, 2.51, 42.92], [4.24, 1.26, 41.98], [0.0, 6.05, 41.65]], "relaxed_positions_A": [[2.12, 1.23, 7.43], [0.01, 0.0, 9.13], [0.0, 2.45, 11.15], [2.12, 1.22, 12.81], [0.0, 0.0, 14.53], [4.24, 2.45, 16.25], [2.12, 1.22, 17.91], [0.0, 0.0, 19.94], [4.24, 2.45, 21.64], [2.12, 1.22, 24.75], [0.0, 0.0, 26.45], [4.24, 2.45, 28.48], [2.12, 1.22, 30.14], [0.0, 0.0, 31.86], [4.24, 2.45, 33.58], [2.12, 1.26, 35.21], [4.24, 7.35, 37.25], [4.24, 2.43, 39.04], [0.0, 4.9, 7.43], [2.13, 3.68, 9.13], [2.12, 6.13, 11.15], [0.0, 4.9, 12.81], [2.12, 3.67, 14.53], [2.12, 6.12, 16.25], [0.0, 4.9, 17.91], [2.12, 3.67, 19.94], [2.12, 6.12, 21.64], [0.0, 4.9, 24.75], [2.12, 3.67, 26.45], [2.12, 6.12, 28.48], [0.0, 4.9, 30.14], [2.12, 3.67, 31.86], [2.12, 6.12, 33.58], [4.24, 4.88, 35.3], [2.12, 3.69, 37.27], [2.12, 6.17, 38.92], [0.0, 4.69, 60.87], [0.01, 2.3, 61.7], [2.13, 1.54, 60.36], [2.12, 6.12, 60.28], [2.13, 5.19, 57.77], [2.12, 2.5, 57.84], [0.0, 1.55, 56.58], [0.0, 6.21, 56.57], [0.0, 5.22, 54.1], [0.0, 2.53, 54.11], [2.12, 1.55, 52.86], [2.13, 6.21, 52.85], [2.13, 5.22, 50.39], [2.12, 2.53, 50.39], [0.0, 1.55, 49.14], [0.0, 6.21, 49.14], [0.0, 5.22, 46.67], [0.0, 2.53, 46.68], [2.13, 1.55, 45.43], [2.13, 6.22, 45.46], [2.12, 5.25, 42.99], [2.12, 2.51, 42.93], [4.24, 1.26, 42.01], [0.0, 6.05, 41.68]], "largest_force_eV_per_A": 0.02}, "run_times": ["structure search with the learned potential PET-MAD and D3 (60 atoms): 104 s on 16 vCPUs (AMD EPYC).", "r²SCAN+rVV10 potentials and edges of a bulk crystal in our DFT code, 2 runs (4 to 9 atoms): 6 to 9 s each on 16 vCPUs (AMD EPYC).", "HSE06 band edges of a bulk crystal in our DFT code, 2 runs (4 to 9 atoms): 17 to 26 s each on 16 vCPUs (AMD EPYC, Intel Xeon).", "r²SCAN+rVV10 relaxation of a slab in our DFT code, 3 runs (24 to 60 atoms): 19 to 186 s each on 16 vCPUs (AMD EPYC).", "r²SCAN+rVV10 single point of a slab in our DFT code, 3 runs (24 to 60 atoms): 35 to 114 s each on 16 vCPUs (AMD EPYC, Intel Xeon)."]}